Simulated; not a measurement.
{"formula": "Ba5WN5", "space_group": "C2/m", "property": "band gap", "method": {"name": "HSE06, without phonons or spin–orbit coupling, but for the values that name the coupling", "program": "dft"}, "notes": ["The change that spin–orbit coupling makes to the gap is from HSE06 made self-consistent with it.", "Coordinates of k are in the reciprocal axes of the conventional cell."], "values": {"band_gap_eV": 0.54, "gap_type": "indirect", "valence_top_at": "zone-boundary point k = (0.5, 0.5, −0.5)", "conduction_bottom_at": "zone-boundary point k = (0, 1, 0)", "least_direct_gap_eV": 0.64, "least_direct_gap_at": "zone-boundary point k = (0, 1, 0)", "band_gap_with_spin_orbit_eV": 0.53, "least_direct_gap_with_spin_orbit_eV": 0.63}, "structure": {"cell": {"a": 10.713, "b": 12.099, "c": 9.423, "beta": 111.06}, "sites": [["Ba", "4i", 0.0804, 0, 0.2054], ["Ba", "4i", 0.3322, 0, 0.0063], ["Ba", "4i", 0.3906, 0, 0.6176], ["Ba", "8j", 0.1689, 0.2685, 0.7493], ["W", "4g", 0, 0.2427, 0], ["N", "4i", 0.3458, 0, 0.3092], ["N", "8j", 0.0636, 0.3312, 0.174], ["N", "8j", 0.1361, 0.15, 0.99]], "relaxed_in": "r²SCAN+rVV10", "starting_structure": "a guess, made by putting other elements into another crystal's structure, and relaxing or resizing it with learned potentials"}, "ground_state": {"method": "r²SCAN+rVV10", "program": "dft", "energy_above_hull_meV_per_atom": 3, "band_gap_eV": 0.32, "band_gap_with_spin_orbit_eV": 0.33, "magnetic_order": "none"}, "notes_on_the_results": {"on_the_method": {"known_error": "In our tests on 27 semiconductors to which it gave under 1 eV, HSE06 missed the measured gap by 0.2 eV on average."}}, "run_times": {"this_property": ["HSE06 single point with band energies (22 atoms, 45 k-points, bands at 6 k-points): 59 s on 32 vCPUs (AMD EPYC).", "HSE06 single point with band energies (22 atoms, 9 k-points, bands at 2 k-points): 28 s on 16 vCPUs (AMD EPYC).", "HSE06 single point (22 atoms, 45 k-points): 3.8 min on 32 vCPUs (AMD EPYC).", "HSE06+SOC single point with band energies (22 atoms, 9 k-points, bands at 2 k-points): 97 s on 32 vCPUs (AMD EPYC).", "Together these used 3.5 vCPU-hours."]}}